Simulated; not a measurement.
{"formula": "La3AgGeSe7", "space_group": "P6_3", "property": "band gap", "method": {"name": "HSE06, without phonons or spin–orbit coupling, but for the values that name the coupling", "program": "dft", "known_error": "In our tests on 80 compounds of Cu or Ag, HSE06 missed the measured gap by 0.35 eV on average, and was usually too narrow."}, "notes": ["HSE06's band edges were sought on its k-mesh, at points where the ground state's bands lie at or near their edges, and where its own levels pointed to a narrower gap. So a place that symmetry doesn't fix is usually taken from those bands, and is only rough.", "The change that spin–orbit coupling makes to the gap is from HSE06 made self-consistent with it.", "Coordinates of k are in the reciprocal axes of the conventional cell."], "structure": {"cell": {"a": 10.834, "c": 6.123}, "sites": [["Ag", "2a", 0, 0, 0], ["La", "6c", 0.1283, 0.3578, 0.4533], ["Ge", "2b", "1/3", "2/3", 0.8664], ["Se", "2b", "1/3", "2/3", 0.246], ["Se", "6c", 0.0961, 0.268, 0.9687], ["Se", "6c", 0.1035, 0.5829, 0.7132]], "relaxed_in": "r²SCAN+rVV10", "starting_structure": "a guess, made by putting other elements into another crystal's structure, and relaxing or resizing it with learned potentials"}, "values": {"band_gap_eV": 2.25, "gap_type": "indirect", "valence_top_at": "near k = (0, 0, 0.14)", "conduction_bottom_at": "near k = (0, 0, 0.35)", "least_direct_gap_eV": 2.29, "least_direct_gap_at": "near k = (0, 0, 0.33)", "band_gap_with_spin_orbit_eV": 2.11, "least_direct_gap_with_spin_orbit_eV": 2.18}, "ground_state": {"method": "r²SCAN+rVV10", "program": "dft", "energy_above_hull_meV_per_atom": 0, "band_gap_eV": 1.71, "magnetic_order": "none"}, "notes_on_the_results": {"notes": ["At their nearest, the two edges' k-points lie 0.22 Å⁻¹ apart."]}, "run_times": {"this_property": ["HSE06 single point with band energies (24 atoms, 36 k-points, bands at 7 k-points): 3.2 min on 32 vCPUs (AMD EPYC).", "HSE06 single point with band energies (24 atoms, 12 k-points, bands at 8 k-points): 2.7 min on 16 vCPUs (AMD EPYC).", "r²SCAN+SOC single point with band energies (24 atoms, 16 k-points, with a search for the band edges over many further k-points): 48 s on 16 vCPUs (AMD EPYC).", "HSE06+SOC single point with band energies (24 atoms, 12 k-points, bands at 3 k-points): 9.8 min on 32 vCPUs (AMD EPYC).", "r²SCAN single point (24 atoms, 36 k-points): 39 s on 4 vCPUs (AMD EPYC).", "r²SCAN single point (24 atoms, 96 k-points): 18 s on 16 vCPUs (AMD EPYC).", "r²SCAN single point with band energies, 2 runs (24 atoms, 36 k-points): 26 s (bands at 38 k-points) and 42 s (bands at 37 k-points) on 16 vCPUs (AMD EPYC).", "r²SCAN single point with band energies (24 atoms, 36 k-points, bands at 6 k-points): 49 s on 4 vCPUs (AMD EPYC).", "Together these used 8.4 vCPU-hours."]}}